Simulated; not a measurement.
{"series": "Adsorption of SiH3(NMe2) on monoclinic HfO₂(-111), beyond DFT", "what_changes": "how the surface is ended", "about": "These values are gathered from the members' own records, and the series may have further members that aren't given here. A pair of members is compared in the methods that have both. The methods disagree on it if two put it in opposite orders, each by more than any stated margin, and it's otherwise too close to tell if one is within that margin. Signs are counted likewise. A percentage is null where the mean size is within the margin. Agreement between methods doesn't show that they're right.", "quantities": [{"quantity": "adsorption energy, in eV", "methods_and_checks": ["Plane-wave PAW DFT, with one adsorbate in a periodic slab's cell. A learned potential proposed the poses, r²SCAN+rVV10 relaxed the best, and the other functionals took its lowest structure, which they relaxed again on metals and left as it was elsewhere, so another form may be lower in them. Each value is for the lowest structure found in which the adsorbate stays whole, counted from the clean slab and the free adsorbate, and is negative for binding. A member that reacted in every start, or in effect in its lowest structure, is missing. Reactions weren't searched for and no barrier was calculated, so a member with no remark on a lower product may be only metastable too. Members can also differ in their cell, as each one's coverage shows, and unlike surfaces in their slab's thickness and in how fully they're ended. The methods beyond DFT are single points on r²SCAN+rVV10's structures. The RPA takes the whole slab and PBEsol's orbitals, and rSE adds renormalised single excitations. A CCSD(T)-corrected value is RPA+rSE's on the slab, or failing that r²SCAN+rVV10's, plus CCSD(T)'s difference from it on a capped cluster."], "members": [{"member": "bare monoclinic HfO₂(-111)", "note": "0.8 per nm²; N bonded to the surface's Hf at 2.37 Å; in r²SCAN+rVV10 its class is unchecked against measurements; in RPA+rSE its class is unchecked against measurements", "RPA+rSE": -1.84, "RPA": -1.57, "r²SCAN+rVV10": -1.87, "rev-vdW-DF2": -1.45, "RPBE-D3": -1.27, "HSE06-D3": -2.05, "ωB97M-V": -1.9}, {"member": "fluorinated monoclinic HfO₂(-111), with 18.3 F per nm²", "note": "0.8 per nm²; N bonded to the surface's Hf at 2.42 Å, with 5 Hf–F bonds of the slab opened; counted from a metastable form of the clean slab; in r²SCAN+rVV10 its class is unchecked against measurements; in RPA+rSE its class is unchecked against measurements", "RPA+rSE": -1.05, "RPA": -0.87, "r²SCAN+rVV10": -0.87, "rev-vdW-DF2": -0.61, "RPBE-D3": -0.35, "HSE06-D3": -0.92, "ωB97M-V": -1.02}, {"member": "hydroxylated monoclinic HfO₂(-111), with 2.3 terminal OH and 2.3 bridging OH per nm²", "note": "0.8 per nm²; H bonded to the surface's Hf at 2.08 Å; in r²SCAN+rVV10 its class is unchecked against measurements; in RPA+rSE its class is unchecked against measurements", "RPA+rSE": -1.46, "RPA": -1.19, "r²SCAN+rVV10": -1.53, "rev-vdW-DF2": -1.1, "RPBE-D3": -0.95, "HSE06-D3": -1.71, "ωB97M-V": -1.52}], "agreement": {"margin": 0.05, "all methods": {"on_each_member's_sign": {"agree": 3, "disagree": 0}, "on_each_pair's_order": {"agree": 3, "disagree": 0}}, "RPA against RPA+rSE": {"on_each_member's_sign": {"agree": 3, "disagree": 0}, "on_each_pair's_order": {"agree": 3, "disagree": 0}, "mean_difference": 0.24, "mean_absolute_difference_as_percent_of_the_mean_size": 16.6, "mean_absolute_difference_in_changes_between_members_as_percent_of_their_mean_size": 11.4}, "r²SCAN+rVV10 against RPA+rSE": {"on_each_member's_sign": {"agree": 3, "disagree": 0}, "on_each_pair's_order": {"agree": 3, "disagree": 0}, "mean_difference": 0.0267, "mean_absolute_difference_as_percent_of_the_mean_size": 6.4, "mean_absolute_difference_in_changes_between_members_as_percent_of_their_mean_size": 31.6}, "rev-vdW-DF2 against RPA+rSE": {"on_each_member's_sign": {"agree": 3, "disagree": 0}, "on_each_pair's_order": {"agree": 3, "disagree": 0}, "mean_difference": 0.397, "mean_absolute_difference_as_percent_of_the_mean_size": 27.4, "mean_absolute_difference_in_changes_between_members_as_percent_of_their_mean_size": 10.1}, "RPBE-D3 against RPA+rSE": {"on_each_member's_sign": {"agree": 3, "disagree": 0}, "on_each_pair's_order": {"agree": 3, "disagree": 0}, "mean_difference": 0.593, "mean_absolute_difference_as_percent_of_the_mean_size": 40.9, "mean_absolute_difference_in_changes_between_members_as_percent_of_their_mean_size": 24.1}, "HSE06-D3 against RPA+rSE": {"on_each_member's_sign": {"agree": 3, "disagree": 0}, "on_each_pair's_order": {"agree": 3, "disagree": 0}, "mean_difference": -0.11, "mean_absolute_difference_as_percent_of_the_mean_size": 13.6, "mean_absolute_difference_in_changes_between_members_as_percent_of_their_mean_size": 48.1}, "ωB97M-V against RPA+rSE": {"on_each_member's_sign": {"agree": 3, "disagree": 0}, "on_each_pair's_order": {"agree": 3, "disagree": 0}, "mean_difference": -0.03, "mean_absolute_difference_as_percent_of_the_mean_size": 3.4, "mean_absolute_difference_in_changes_between_members_as_percent_of_their_mean_size": 11.4}}}]}